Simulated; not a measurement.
{"reaction": "MoH2(EtCp)2 + Cl → MoH(EtCp)2 + HCl", "what": "Abstraction in the gas: Cl takes H from Mo.", "abbreviations": {"EtCp": "ethylcyclopentadienyl, C7H9"}, "about": "One reaction of two uncharged molecules in the gas. The first is a precursor for atomic layer or chemical vapour deposition, a fragment of one or the product of its earlier exchanges, and the other a co-reactant, etchant, by-product or radical that it may meet. Such reactions run where doses overlap, and are only analogues of those on a surface. The reaction was listed by rule, so the same pair may react faster in another way, and its molecules may never have been made. Each is taken as a monomer, though some, such as BH3 and many of Al's, dimerise. Formulas show which atoms are joined, and no multiple bonds.", "method": {"program": "PySCF 2.15.1, in Gaussian basis sets with density fitting. Elements beyond Kr have scalar-relativistic core potentials, and lighter ones no relativity.", "search": "The learned potential OrbMol-v2 searched each molecule's shapes, conformers and spins. It sought the path from random guesses with the bonds half made, and by drawing the free molecules together, and followed each saddle down on both sides. Isomers of one complex are taken to interconvert freely.", "structures": "The lowest few forms of each molecule and the lowest path's saddles were relaxed in ωB97X-D3(BJ), in def2-TZVP with def2-SVP on C and H. So were that path's intermediates, and the reactants' complex and the deepest one where the potential binds them by over 34 kJ/mol, in one whole spin. That functional also gave the harmonic vibrations (by finite differences), the dipoles, the Mayer bond orders and the Hirshfeld charges, whose free atoms are spherical, spin-restricted Hartree–Fock ones.", "energies": "Single points on those structures in def2-TZVPD, with no counterpoise correction. ωB97M-V is the main method, and each molecule has the spin that is lowest in it. Open shells are unrestricted, and so is a singlet saddle, pair's complex or molecule with a partly filled d shell, where ωB97X-D3(BJ) finds that lower. Those states were tested for stability only in that functional, from which the others start. The d⁰ molecules of Cr, Ru and Os were tested too, unless a doubt says otherwise, but are taken as open shells only where all four functionals prefer that by 8 kJ/mol or more, since exact exchange favours it. Other singlet molecules are restricted and untested. r²SCAN has no exact exchange, and usually puts barriers too low. Spin–orbit coupling is left out, but for the levels of free O, OH and halogen atoms, which are from separate first-order PBE0 runs in our DFT code.", "thermal_terms": "Ideal gases at 1 bar, of rigid rotors with unscaled harmonic vibrations, each in one conformer. The entropy of modes under about 100 cm⁻¹ is damped by Grimme's formula. All the methods share these terms.", "rates": "Transition-state theory from the free reactants over each saddle, with Eckart's tunnelling. That is in series with their meeting, as hard spheres 5 Å across, and with the products' parting, by detailed balance with such a meeting (or for a single product, with its falling apart at kT/h). They're forward rates, in the limit of high pressure, with any complex in a steady state. An error of 10 kJ/mol changes one eightfold at 300 °C. The shared entropies' error can be tenfold too, and isn't in the spread."}, "known_errors": ["Against measurements on small molecules, ωB97M-V missed three of our five marks. Its reaction enthalpies are off by 7 kJ/mol on average (8%) in 27 cases with no transition metal, which passed, and by 20 (24%) in 14 with one, which missed. Its 16 rates of abstraction are off threefold on average, which passed. Its 12 other rates are off twentyfold, and their changes between like cases by 106%, which missed. The worst are its only two of transition metals: Ti(NMe2)4 with NH3 is ten million times too slow, for no known reason, and Fe(CO)4 with H2, which changes spin, 20,000 times too fast. Its 20 activation energies are off by 7 kJ/mol (42%), which missed. In that order CCSD(T), which lacks that Ti case, is off by 6%, 16%, elevenfold, eightfold and 21%. Four more cases have no calculated rate. Nearly all the rates are of silanes and germanes, and none is of Mo, W, Ru, Rh or Ir, nor of an exchange between centres, a silylation, an addition to an oxo or a transfer of O.", "In 47 random cases with a rate, most of them small, a separate search from other random starts gave one over ten times higher in 1 (2%), by 300,000 times, and over ten times lower in 2.", "DFT refines only the potential's lowest saddle for a stage, unless that fails. "], "molecules": {"MoH2(EtCp)2": {"spin": "singlet", "reacting_bonds": ["Mo–H 1.67 Å, order 0.84"], "charges_e": ["Mo +0.35"], "dipole_D": 0.99, "symmetry_number": 1}, "Cl": {"spin": "doublet", "dipole_D": 0.0, "symmetry_number": 1}, "MoH(EtCp)2": {"spin": "doublet", "charges_e": ["Mo +0.36"], "dipole_D": 0.25, "symmetry_number": 1}, "HCl": {"spin": "singlet", "reacting_bonds": ["Cl–H 1.28 Å, order 0.99"], "charges_e": ["Cl -0.13"], "dipole_D": 1.26, "symmetry_number": 1}}, "reaction_enthalpy_at_298_K_kJ_mol": {"ωB97M-V": -155.5, "PW6B95-D3(BJ)": -150.8, "PBE0-D3(BJ)": -152.2, "r²SCAN-D4": -148.6, "range": "6.9 kJ/mol, 5% of their mean size", "signs": "agree"}, "of_which_zero_point_kJ_mol": -7.4, "reaction_entropy_at_298_K_J_mol_K": 24.2, "ωB97M-V_reaction_free_energy_at_1_bar_kJ_mol": {"100 °C": -164.4, "200 °C": -166.7, "300 °C": -168.9, "400 °C": -170.9}, "paths": [{"whole_spin": "doublet", "tries": 88, "path": "The lowest found. A lower one may exist.", "stages": [{"no_saddle_in_DFT": "On the potential the free reactants can fall together into the products' complex with no barrier. ωB97X-D3(BJ) single points at 16 places on that approach, from -66 to -180 kJ/mol over those molecules in their lowest spins, rise by 13 kJ/mol, so there may be a barrier of up to about that, but a search from their top found no saddle of this reaction."}], "lowest_complexes_found": [{"what": "the products' complex", "enthalpy_over_the_free_reactants_at_298_K_kJ_mol": {"ωB97M-V": -192.3, "PW6B95-D3(BJ)": -188.9, "PBE0-D3(BJ)": -195.6, "r²SCAN-D4": -190.9, "range": "6.7 kJ/mol, 3% of their mean size", "signs": "agree"}, "entropy_at_298_K_J_mol_K": -113.3, "parting": ["Mo–H 2.56 Å, order 0.07"], "forming": ["Cl–H 1.33 Å, order 0.85"], "charge_on_the_first_reactants_atoms_e": 0.18, "spin_on_them": 1.0}, {"what": "the reactants' complex", "enthalpy_over_the_free_reactants_at_298_K_kJ_mol": {"ωB97M-V": -167.1, "PW6B95-D3(BJ)": -174.6, "PBE0-D3(BJ)": -172.1, "r²SCAN-D4": -181.7, "range": "14.6 kJ/mol, 8% of their mean size", "signs": "agree"}, "entropy_at_298_K_J_mol_K": -128.3, "parting": ["Mo–H 1.66 Å, order 0.83"], "forming": ["Cl–H 2.64 Å, order 0.00"], "other_bonds_between_the_two": ["Mo–Cl 3.01 Å, order 0.50"], "charge_on_the_first_reactants_atoms_e": 0.47, "spin_on_them": 0.8}]}], "rates": {"no_saddle": "The methods enter only by the reaction's free energy, so their agreement says nothing of the rate's error.", "°C": [100, 200, 300, 400], "log10_rate_constant_cm3_per_molecule_and_s": {"hard spheres": [-9.4, -9.4, -9.3, -9.3]}, "ωB97M-V_log10_chance_per_collision": [0.0, 0.0, 0.0, 0.0], "ωB97M-V_limited_at_300_°C_by": "the reactants' meeting, so this is only a ceiling, and the need to line up can make the real rate far lower"}, "doubts": ["Some of these results are doubtful; see the notes after them."], "notes_on_the_results": {"doubts": ["A stage of the doublet path has no saddle in DFT, and its rate takes that stage to be no bottleneck."]}, "run_times": ["search over shapes, conformers and spins, with the learned potential OrbMol-v2, 2 runs (34 to 35 atoms): 283 to 344 s each on 16 vCPUs (Intel Xeon).", "ωB97X-D3(BJ) relaxations and vibrations, and single points in four functionals, in PySCF, 2 runs (34 to 35 atoms): 4,807 to 12,115 s each on 16 vCPUs (AMD EPYC).", "ωB97X-D3(BJ) relaxations and vibrations, and single points in four functionals, in PySCF, 2 runs (1 to 2 atoms): 4 to 8 s each on 4 vCPUs (AMD EPYC).", "search over shapes, conformers and spins, with the learned potential OrbMol-v2 (2 atoms): 10 s on 4 vCPUs (AMD EPYC).", "search for a reaction's path, with the learned potential OrbMol-v2 (36 atoms): 2,112 s on 16 vCPUs (AMD EPYC).", "single points along a path in PySCF, with no result as it passed its time limit: 60,004 s on 16 vCPUs (Intel Xeon).", "ωB97X-D3(BJ) single points along a path, and a saddle search from its top, in PySCF (36 atoms): 45,018 s on 32 vCPUs (Intel Xeon).", "ωB97X-D3(BJ) relaxation of a complex, its vibrations, and single points in four functionals, in PySCF, 2 runs (36 atoms): 10,503 to 10,929 s each on 16 vCPUs (AMD EPYC)."]}